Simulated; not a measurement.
{"material": "Fm-3m Pt(100) on Fmmm Cs₂P₃(111)", "family": "metals on semiconductors and insulators", "design": {"substrate": "Cs2P3", "film": "Pt", "fit": 1}, "method": "One abrupt interface between two stoichiometric slabs in vacuum, at 0 K, with the film strained to the substrate. Indices are on the axes of each space group's standard setting. Each crystal was relaxed beforehand in r²SCAN+rVV10 in VASP. The learned potential PET-MAD ranked its faces and endings, and with D3 chose the arrangement, and but for magnetic metals and some other magnets set the film's thinning and inner displacements and each slab's far face, which DFT holds as they are. r²SCAN+rVV10 in our DFT code (PAW, 480 eV, dipole correction) relaxed up to 6 Å on each side of the interface, and the same atoms of each slab alone, for up to three pairs of endings. The values are those of the pair with the highest work of separation less the cost of its two cuts, which is the potential's less what the bare slabs gain in DFT. Band edges are those of the unstrained bulk crystals in HSE06, plus any spin–orbit shift from r²SCAN in VASP, lined up by the atoms' potentials in each slab's middle, and followed to the interface along any field there.", "check_against_measurements": {"summary": "The barriers were compared with published measurements on 249 pairs, whatever face was measured and with a pair's two barriers related by its measured gap, and were 0.45 eV off for electrons and 0.53 for holes (root mean square), with the largest misses on wide gaps. Their differences between two substrates under one metal beat predicting none, though for electrons only narrowly without the gaps of over 5 eV, but those between two metals on one substrate didn't: they were 0.44 eV off against 0.38, though 70% of those measured at 0.2 eV or more had the right sign. The works were compared with those of 62 pairs, mostly from liquid drops on ceramics or glass and then raised by 28% (the median by which the solid metals' calculated surface energies exceed their liquids' measured surface tensions), and were 0.76 J/m² too high on average, most of all on nitrides, SiC and diamond, and their differences were worse than predicting none (1.04 against 0.54 J/m²). The dipole is unchecked. Where two metals' barriers were calculated to differ by 0.65 eV or more, the measured difference was typically a third of that, so a ranking of metals is the calculation's, and may not hold in real contacts. The 25 electron barriers that were calculated at 0.6 eV or less, with 1.5 eV or more for holes, were 0.5 eV too low on average. About a fifth of the library was added after this comparison: most of its magnets, ordered alloys and semimetals, every crystal of over 24 atoms, and those with Pr, Nd or a noble gas. Eleven electron barriers with those metals, seven of them Cr's, were then 0.77 eV off, or 0.43 without Cr on BN, which was 2.2 eV too low. Three more were stopped unfinished.", "properties": {"electron barrier": {"bar": "missed, with an error in a change of substrate of 0.63 eV, against a bar of 0.40 and 1.31 for predicting no change", "least_change_taken_as_resolved": "0.65 eV"}, "hole barrier": {"bar": "missed, with an error in a change of substrate of 0.80 eV, against a bar of 0.40 and 1.71 for predicting no change", "least_change_taken_as_resolved": "0.8 eV"}}, "failed": {"a barrier's change between two metals on one substrate": "an error of 0.44 eV, against a bar of 0.40 and 0.38 for predicting no change", "work of separation": "an error in a change of 1.04 J/m², against a bar of 0.45 and 0.54 for predicting no change"}}, "known_limit": "Against measurements of liquid metals on crystals with a gap, this method's works of separation did worse than predicting no change. They are those of ideal, clean faces, and can be many times the measured ones, above all on diamond, SiC and nitrides. Our DFT code often warns that a k-mesh, which is shifted off Γ, lacks the crystal's symmetry. For 107 bulk crystals with that warning, the HSE06 gaps were within 0.1 eV of VASP's. Its effect on the slabs is untested.", "warnings": ["Nothing tests how far the two crystals would react in time, or whether this interface could be grown. Other faces, endings or oxygen contents can give very different values."], "caution": "Some of these results are doubtful; see the notes after them.", "substrate": {"formula": "Cs2P3", "space_group": "Fmmm", "lattice_lengths_A": [9.42, 9.976, 14.971], "face": "(111)", "cells_in_the_ending": 1, "outer_planes_before_relaxing": "Cs₂P, P₂ at 1.0 Å, P₂ at 2.6 Å", "on_the_relaxed_bare_face": "each element's outermost atom lies at a depth of 0.0 Å for Cs and 0.0 Å for P", "hse06_gap_eV": 1.39, "r2scan_rvv10_gap_without_spin_orbit_coupling_eV": 1.02, "spin_orbit_coupling_included": true, "bare_ionisation_energy_eV": 2.68, "bare_electron_affinity_eV": 1.29}, "film": {"formula": "Pt", "space_group": "Fm-3m", "lattice_lengths_A": [3.935, 3.935, 3.935], "face": "(100)", "cells_in_the_ending": 1, "outer_planes_before_relaxing": "Pt, Pt at 2.0 Å", "note": "The lattice lengths are the unstrained crystal's, and the bare levels the strained film's.", "bare_work_function_eV": 5.83}, "fit": "15 cells of Pt(100) on 2 of Cs₂P₃(111), with [01-2] along [10-1], in 112.9 Å² and 170 atoms; the film is strained by +1.6% and −4.3% in the plane and +1.9% along its normal", "values": {"electron_barrier_eV": 0.33, "hole_barrier_eV": 1.06, "work_of_separation_J_per_m2": 1.79, "shortest_distance_across_A": 2.22, "interface_dipole_eV": 4.22}, "standard_errors": {}, "definitions": {"electron_barrier_eV": "The substrate's conduction edge less the Fermi level.", "hole_barrier_eV": "The Fermi level less the substrate's valence edge.", "work_of_separation_J_per_m2": "The energy to part the interface into two relaxed slabs, with the film still strained.", "shortest_distance_across_A": "The shortest distance between an atom of the substrate and one of the film.", "interface_dipole_eV": "How far joining raises the film's levels against the substrate's, from where a common vacuum level puts them."}, "search": ["the learned potential PET-MAD, with D3's dispersion, relaxed 32 placings, and has a work of separation of 1.79 J/m² for this one", "Cs₂P₃ ends, before relaxing and in one cell of its face, in Cs₂P, P₂ at 1.0 Å, P₂ at 2.6 Å"], "other_endings": [], "bonding": "shortest distance across 2.22 Å (Pt–P, the film's atom first); contacts within 1.17 times their covalent radii and 0.7 Å of both atoms' shortest: Pt–P 7.1 per nm² at 2.22–2.28 Å, Pt–Cs 5.3 per nm² at 3.10–3.60 Å", "structure": {"cell_A": [[3.234, 8.232, 0.0], [-10.487, 8.232, 0.0], [0.0, 0.0, 48.0]], "symbols": "Cs P Cs P P P P Cs P Cs Cs P Cs P P P P Cs P Cs Cs P Cs P P P P Cs P Cs Cs P Cs P P P P Cs P Cs Cs P Cs P P P P Cs P Cs Cs P Cs P P P P Cs P Cs Cs P Cs P P P P Cs P Cs Cs P Cs P P P P Cs P Cs Pt Pt Pt Pt Pt Pt Pt Pt Pt Pt Pt Pt Pt Pt Pt Pt Pt Pt Pt Pt Pt Pt Pt Pt Pt Pt Pt Pt Pt Pt Pt Pt Pt Pt Pt Pt Pt Pt Pt Pt Pt Pt Pt Pt Pt Pt Pt Pt Pt Pt Pt Pt Pt Pt Pt Pt Pt Pt Pt Pt Pt Pt Pt Pt Pt Pt Pt Pt Pt Pt Pt Pt Pt Pt Pt Pt Pt Pt Pt Pt Pt Pt Pt Pt Pt Pt Pt Pt Pt Pt", "substrate_atoms": 80, "positions_from_the_learned_potential_A": [[-0.14, 10.68, 6.61], [0.0, 1.28, 6.76], [-1.38, 6.58, 7.0], [2.0, 7.98, 7.6], [-0.02, 3.25, 7.59], [0.7, 8.44, 9.25], [-1.26, 3.7, 9.29], [-4.69, 5.14, 10.02], [-2.54, 2.18, 10.11], [-2.79, 9.19, 10.27], [0.36, 7.94, 12.87], [-3.14, 6.71, 13.0], [-0.98, 3.72, 13.11], [-4.41, 5.16, 13.77], [-3.14, 8.66, 13.89], [1.18, 5.59, 15.44], [-0.79, 0.85, 15.56], [-0.98, 10.53, 16.22], [1.18, 7.54, 16.34], [-2.32, 6.3, 16.46], [0.75, 5.09, 19.1], [-2.75, 3.86, 19.22], [-0.59, 0.87, 19.34], [-0.79, 10.54, 20.0], [-2.75, 5.81, 20.12], [-2.06, 10.97, 21.67], [-4.02, 6.24, 21.79], [-0.59, 7.68, 22.45], [1.57, 4.69, 22.56], [-1.93, 3.45, 22.69], [-2.64, 10.96, 25.45], [-2.4, 2.48, 26.14], [-3.48, 6.6, 25.37], [-0.12, 8.74, 26.08], [-3.23, 3.85, 27.59], [-1.5, 8.46, 27.72], [-2.95, 2.98, 29.57], [0.1, 4.67, 28.44], [-0.98, 9.39, 29.62], [2.02, 8.06, 28.6], [-7.01, 10.68, 6.61], [-3.63, 9.51, 6.76], [-8.24, 6.58, 7.0], [-4.86, 7.98, 7.6], [-3.65, 11.48, 7.59], [-6.16, 8.44, 9.25], [-4.89, 11.93, 9.29], [-8.31, 13.37, 10.02], [-6.16, 10.41, 10.11], [-9.65, 9.19, 10.27], [-6.5, 7.94, 12.87], [-6.77, 14.94, 13.0], [-4.61, 11.95, 13.11], [-8.04, 13.39, 13.77], [-10.0, 8.66, 13.89], [-5.68, 5.59, 15.44], [-4.41, 9.09, 15.56], [-7.84, 10.53, 16.22], [-5.68, 7.54, 16.34], [-5.95, 14.53, 16.46], [-6.11, 5.09, 19.1], [-6.37, 12.09, 19.22], [-4.22, 9.1, 19.34], [-7.65, 10.54, 20.0], [-6.37, 14.04, 20.12], [-8.92, 10.97, 21.67], [-7.65, 14.47, 21.79], [-7.45, 7.68, 22.45], [-5.29, 4.69, 22.56], [-5.56, 11.69, 22.69], [-9.44, 10.27, 25.32], [-6.99, 7.86, 26.14], [-7.38, 14.13, 25.55], [-8.53, 7.6, 27.61], [-6.03, 9.82, 26.16], [-8.32, 8.5, 29.59], [-6.94, 11.19, 27.58], [-3.81, 12.58, 28.62], [-7.1, 10.33, 29.58], [-4.66, 7.39, 28.73], [-7.93, 9.3, 41.39], [-7.77, 7.38, 39.44], [-7.93, 9.3, 37.44], [-7.77, 7.4, 35.44], [-7.91, 9.35, 33.38], [-7.7, 7.33, 31.38], [0.46, 2.72, 41.39], [-9.87, 9.03, 39.44], [0.46, 2.72, 37.44], [-9.86, 9.05, 35.41], [0.44, 2.66, 33.32], [-9.83, 9.07, 31.21], [-8.25, 13.15, 41.39], [-8.09, 11.23, 39.44], [-8.25, 13.15, 37.44], [-8.11, 11.21, 35.44], [-8.26, 13.1, 33.48], [-8.06, 11.41, 31.29], [-6.47, 15.34, 41.39], [-6.31, 13.42, 39.44], [-6.47, 15.34, 37.44], [-6.32, 13.43, 35.45], [-6.45, 15.42, 33.43], [-6.28, 13.46, 31.54], [-1.64, 4.37, 41.39], [-1.48, 2.44, 39.44], [-1.64, 4.37, 37.44], [-1.48, 2.42, 35.4], [-1.66, 4.29, 33.44], [-1.39, 2.52, 31.16], [0.14, 6.56, 41.39], [0.3, 4.64, 39.44], [0.14, 6.56, 37.44], [0.29, 4.61, 35.45], [0.15, 6.59, 33.5], [0.29, 4.7, 31.56], [1.92, 8.76, 41.39], [2.08, 6.84, 39.44], [1.92, 8.76, 37.44], [2.09, 6.86, 35.45], [1.95, 8.82, 33.29], [2.08, 6.77, 31.56], [-3.74, 6.01, 41.39], [-3.58, 4.09, 39.44], [-3.74, 6.01, 37.44], [-3.58, 4.06, 35.44], [-3.74, 5.96, 33.5], [-3.63, 4.15, 31.34], [-1.96, 8.21, 41.39], [-1.8, 6.29, 39.44], [-1.96, 8.21, 37.44], [-1.8, 6.27, 35.46], [-1.93, 8.23, 33.5], [-1.84, 6.24, 31.54], [-0.18, 10.4, 41.39], [-0.02, 8.48, 39.44], [-0.18, 10.4, 37.44], [0.0, 8.5, 35.44], [-0.17, 10.37, 33.36], [-0.07, 8.3, 31.37], [-5.83, 7.66, 41.39], [-5.67, 5.74, 39.44], [-5.83, 7.66, 37.44], [-5.67, 5.73, 35.47], [-5.85, 7.71, 33.47], [-5.67, 5.73, 31.6], [-4.06, 9.85, 41.39], [-3.9, 7.93, 39.44], [-4.06, 9.85, 37.44], [-3.89, 7.94, 35.48], [-4.05, 9.86, 33.5], [-3.89, 7.9, 31.65], [-2.28, 12.05, 41.39], [-2.12, 10.13, 39.44], [-2.28, 12.05, 37.44], [-2.1, 10.13, 35.47], [-2.25, 11.99, 33.47], [-2.28, 10.07, 31.32], [-6.15, 11.5, 41.39], [-5.99, 9.58, 39.44], [-6.15, 11.5, 37.44], [-6.01, 9.58, 35.46], [-6.17, 11.48, 33.48], [-5.82, 9.68, 31.32], [-4.38, 13.7, 41.39], [-4.22, 11.77, 39.44], [-4.38, 13.69, 37.44], [-4.22, 11.77, 35.48], [-4.37, 13.74, 33.5], [-4.2, 11.84, 31.62]], "relaxed_positions_A": [[-0.14, 10.68, 6.61], [0.0, 1.28, 6.76], [-1.38, 6.58, 7.0], [2.0, 7.98, 7.6], [-0.02, 3.25, 7.59], [0.7, 8.44, 9.25], [-1.26, 3.7, 9.29], [-4.69, 5.14, 10.02], [-2.54, 2.18, 10.11], [-2.79, 9.19, 10.27], [0.36, 7.94, 12.87], [-3.14, 6.71, 13.0], [-0.98, 3.72, 13.11], [-4.41, 5.16, 13.77], [-3.14, 8.66, 13.89], [1.18, 5.59, 15.44], [-0.79, 0.85, 15.56], [-0.98, 10.53, 16.22], [1.18, 7.54, 16.34], [-2.32, 6.3, 16.46], [0.75, 5.09, 19.1], [-2.75, 3.86, 19.22], [-0.59, 0.87, 19.34], [-0.79, 10.54, 20.0], [-2.75, 5.81, 20.12], [-2.06, 10.97, 21.67], [-4.02, 6.24, 21.79], [-0.59, 7.68, 22.45], [1.57, 4.69, 22.56], [-1.93, 3.45, 22.69], [-2.72, 11.07, 25.48], [-2.42, 2.55, 26.13], [-3.49, 6.63, 25.37], [-0.23, 8.83, 26.03], [-3.26, 3.91, 27.59], [-1.58, 8.56, 27.7], [-2.95, 3.01, 29.59], [0.1, 4.67, 28.42], [-0.96, 9.42, 29.63], [1.96, 8.1, 28.51], [-7.01, 10.68, 6.61], [-3.63, 9.51, 6.76], [-8.24, 6.58, 7.0], [-4.86, 7.98, 7.6], [-3.65, 11.48, 7.59], [-6.16, 8.44, 9.25], [-4.89, 11.93, 9.29], [-8.31, 13.37, 10.02], [-6.16, 10.41, 10.11], [-9.65, 9.19, 10.27], [-6.5, 7.94, 12.87], [-6.77, 14.94, 13.0], [-4.61, 11.95, 13.11], [-8.04, 13.39, 13.77], [-10.0, 8.66, 13.89], [-5.68, 5.59, 15.44], [-4.41, 9.09, 15.56], [-7.84, 10.53, 16.22], [-5.68, 7.54, 16.34], [-5.95, 14.53, 16.46], [-6.11, 5.09, 19.1], [-6.37, 12.09, 19.22], [-4.22, 9.1, 19.34], [-7.65, 10.54, 20.0], [-6.37, 14.04, 20.12], [-8.92, 10.97, 21.67], [-7.65, 14.47, 21.79], [-7.45, 7.68, 22.45], [-5.29, 4.69, 22.56], [-5.56, 11.69, 22.69], [-9.5, 10.14, 25.28], [-7.06, 7.71, 26.13], [-7.43, 14.02, 25.61], [-8.63, 7.58, 27.59], [-6.06, 9.68, 26.09], [-8.34, 8.45, 29.6], [-6.95, 11.08, 27.49], [-3.9, 12.6, 28.62], [-7.1, 10.26, 29.56], [-4.72, 7.37, 28.7], [-7.91, 9.29, 41.37], [-7.75, 7.37, 39.42], [-7.91, 9.29, 37.42], [-7.76, 7.41, 35.43], [-7.91, 9.33, 33.33], [-7.73, 7.28, 31.39], [0.48, 2.71, 41.37], [-9.85, 9.02, 39.42], [0.48, 2.71, 37.42], [-9.85, 9.04, 35.4], [0.46, 2.65, 33.3], [-9.88, 9.02, 31.17], [-8.23, 13.14, 41.37], [-8.07, 11.22, 39.42], [-8.23, 13.14, 37.42], [-8.11, 11.18, 35.43], [-8.26, 13.08, 33.49], [-8.05, 11.39, 31.24], [-6.46, 15.33, 41.37], [-6.3, 13.41, 39.42], [-6.46, 15.33, 37.42], [-6.32, 13.41, 35.44], [-6.45, 15.41, 33.44], [-6.3, 13.43, 31.56], [-1.62, 4.36, 41.37], [-1.46, 2.43, 39.42], [-1.62, 4.36, 37.42], [-1.46, 2.41, 35.4], [-1.63, 4.29, 33.44], [-1.33, 2.56, 31.13], [0.16, 6.55, 41.37], [0.32, 4.63, 39.42], [0.16, 6.55, 37.42], [0.31, 4.59, 35.44], [0.18, 6.6, 33.51], [0.32, 4.71, 31.57], [1.93, 8.75, 41.37], [2.09, 6.82, 39.42], [1.93, 8.75, 37.42], [2.11, 6.86, 35.43], [1.95, 8.82, 33.29], [2.09, 6.79, 31.54], [-3.72, 6.0, 41.37], [-3.56, 4.08, 39.42], [-3.72, 6.0, 37.42], [-3.56, 4.05, 35.43], [-3.72, 5.96, 33.51], [-3.6, 4.16, 31.36], [-1.94, 8.2, 41.37], [-1.78, 6.28, 39.42], [-1.94, 8.2, 37.42], [-1.77, 6.27, 35.45], [-1.92, 8.24, 33.51], [-1.82, 6.25, 31.56], [-0.16, 10.39, 41.37], [-0.0, 8.47, 39.42], [-0.16, 10.39, 37.42], [0.03, 8.51, 35.43], [-0.15, 10.37, 33.33], [-0.07, 8.3, 31.36], [-5.82, 7.65, 41.37], [-5.66, 5.73, 39.42], [-5.82, 7.65, 37.42], [-5.66, 5.73, 35.46], [-5.84, 7.71, 33.47], [-5.66, 5.72, 31.61], [-4.04, 9.84, 41.37], [-3.88, 7.92, 39.42], [-4.04, 9.84, 37.42], [-3.88, 7.93, 35.47], [-4.04, 9.86, 33.5], [-3.88, 7.9, 31.64], [-2.26, 12.04, 41.37], [-2.1, 10.12, 39.42], [-2.26, 12.04, 37.42], [-2.08, 10.12, 35.47], [-2.24, 11.98, 33.48], [-2.28, 10.07, 31.3], [-6.14, 11.49, 41.37], [-5.98, 9.57, 39.42], [-6.14, 11.49, 37.42], [-6.0, 9.57, 35.46], [-6.17, 11.46, 33.49], [-5.8, 9.69, 31.31], [-4.36, 13.69, 41.37], [-4.2, 11.76, 39.42], [-4.36, 13.68, 37.42], [-4.21, 11.76, 35.47], [-4.37, 13.73, 33.52], [-4.19, 11.84, 31.62]], "largest_force_eV_per_A": 0.026}, "notes_on_the_results": {"warnings": ["The joined cell has rearranged, moving an atom of P in Cs₂P₃ by 2.0 Å, and another search could end elsewhere."]}, "run_times": ["structure search with the learned potential PET-MAD and D3 (170 atoms): 337 s on 16 vCPUs (Intel Xeon).", "r²SCAN+rVV10 potentials and edges of a bulk crystal in our DFT code (10 atoms): 7 s on 16 vCPUs (AMD EPYC).", "HSE06 band edges of a bulk crystal in our DFT code (10 atoms): 12 s on 16 vCPUs (Intel Xeon).", "r²SCAN+rVV10 relaxation of a slab in our DFT code, 3 runs (80 to 170 atoms): 68 to 922 s each on 16 vCPUs (Intel Xeon).", "r²SCAN+rVV10 single point of a slab in our DFT code (170 atoms): 394 s on 60 vCPUs (Intel Xeon).", "r²SCAN+rVV10 single point of a slab in our DFT code, 2 runs (80 to 90 atoms): 108 to 257 s each on 16 vCPUs (Intel Xeon)."]}